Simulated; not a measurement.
{"series": "Competing phases: perovskite ATiO₃ with 6 Ca for A in 8 formula units, with its cations in a quasi-random order, stress-free", "what_changes": "A", "about": "These values are gathered from the members' own records, and the series may have further members that aren't given here. A pair of members is compared in the methods that have both. The methods disagree on it if two put it in opposite orders, each by more than any stated margin, and it's otherwise too close to tell if one is within that margin. Signs are counted likewise. A percentage is null where the mean size is within the margin. Agreement between methods doesn't show that they're right.", "quantities": [{"quantity": "its energy over the compounds into which it could split, in meV per formula unit", "methods_and_checks": ["DFT in VASP at 0 K, in small ordered cells, from structures that the learned potential PET-MAD proposed. Each functional has its own relaxations, but for HSE06, which is on the r²SCAN+rVV10 structures. For such cells it has no check against measurements. A doped cell is one arrangement in one shape of cell, either of which can decide the sign of a change."], "members": [{"member": "Ba", "note": "As the cell repeats, its remaining Ba atoms form endless rows of sites under 4 Å apart. ", "r²SCAN+rVV10": 122.7, "PBEsol": 109.2, "LDA": 128.1, "HSE06": 106.3}, {"member": "Sr", "note": "As the cell repeats, its remaining Sr atoms form endless rows of sites under 4 Å apart. "}]}]}